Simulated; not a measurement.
{"material": "amorphous Sb₁₇Ge₁₆Se₆₇", "family": "chalcogenide glasses", "design": {"Ge": 16, "As": 0, "Sb": 17, "Si": 0, "Ga": 0, "chalcogens": {"Se": 100}}, "nominal_atomic_percent": {"Sb": 17, "Ge": 16, "Se": 67.0}, "method": "One small cell of this glass, which a learned potential quenched from the melt. r²SCAN-D3 in the DFT code relaxed the atoms without spin, in a cell whose volume the potential had set, and HSE06 was run on the result. A gap lies between a cell's highest filled and lowest empty levels at Γ. The gap without tail states leaves about four orbitals per hundred atoms out of each band. The formation energy is from the elements' crystals, with no correction. The quench is many orders of magnitude faster than any real melt's, and the glass has no hydrogen or pores, so a deposited film may be denser or lighter. This composition may crystallise or unmix when it is really melted. In tests r²SCAN-D3 lowered the potential's resting cells by 20 to 75 meV/atom, so the potential's structures are approximate.", "check_against_measurements": "None of these values has been checked against measurements.", "atoms_in_the_cell": {"Ge": 13, "Sb": 14, "Se": 55}, "shows_crystalline_order": false, "formation_energy_ev_per_atom": -0.171, "relaxation": {"converged": true, "steps": 13, "energy_change_ev": -1.426, "largest_force_left_ev_per_angstrom": 0.056}, "structure_from_the_learned_potential": {"cubic_cell_side_angstrom": 13.69, "positions_angstrom": {"Ge": [[6.088, 1.904, 3.21], [7.616, 5.33, 10.57], [12.988, 11.444, 0.174], [5.764, 13.638, 8.559], [9.347, 5.718, 4.437], [10.147, 5.556, 1.558], [10.695, 6.302, 12.353], [0.651, 5.185, 12.345], [2.462, 8.348, 3.789], [11.953, 13.405, 10.791], [10.105, 0.014, 0.126], [7.67, 9.108, 4.447], [5.999, 13.035, 4.992]], "Sb": [[9.804, 5.594, 7.925], [8.021, 11.592, 10.072], [13.525, 10.003, 9.174], [1.028, 1.466, 8.01], [0.201, 10.652, 4.638], [2.877, 2.515, 10.981], [5.226, 10.281, 2.246], [11.488, 13.098, 3.169], [13.069, 6.916, 6.516], [2.119, 9.731, 11.783], [5.848, 9.677, 7.603], [6.501, 2.018, 11.626], [11.524, 12.84, 6.898], [1.468, 3.903, 1.979]], "Se": [[12.374, 0.856, 5.117], [4.823, 3.856, 3.654], [7.552, 2.224, 1.351], [2.066, 9.039, 7.963], [5.279, 10.974, 13.421], [8.118, 13.493, 8.299], [4.406, 1.221, 12.854], [8.873, 7.279, 11.16], [8.33, 9.684, 8.32], [2.628, 5.915, 11.145], [11.463, 1.424, 1.426], [5.283, 7.923, 9.496], [10.102, 0.944, 11.664], [7.552, 9.138, 2.088], [5.901, 7.999, 5.547], [9.198, 3.778, 9.736], [1.181, 4.97, 4.445], [12.152, 4.645, 7.414], [0.594, 6.06, 0.854], [3.024, 11.632, 13.336], [5.359, 11.948, 10.173], [7.269, 1.35, 5.185], [2.934, 10.437, 4.802], [8.513, 4.285, 6.084], [7.867, 13.601, 0.948], [6.248, 5.967, 8.674], [0.074, 13.083, 12.34], [7.829, 11.48, 5.014], [10.619, 11.366, 0.344], [10.299, 4.172, 13.345], [0.669, 2.818, 12.497], [12.617, 6.167, 10.97], [3.825, 8.127, 1.877], [0.26, 11.965, 7.452], [3.474, 7.588, 12.538], [1.398, 6.824, 8.193], [11.135, 11.333, 10.057], [6.207, 4.548, 12.263], [2.998, 6.337, 4.971], [0.036, 9.271, 13.271], [5.38, 2.245, 9.199], [0.127, 8.439, 3.269], [10.818, 7.629, 0.645], [11.415, 4.967, 3.466], [4.01, 4.308, 1.498], [11.092, 10.89, 5.058], [4.366, 12.994, 6.735], [2.25, 0.231, 9.912], [7.974, 5.567, 2.508], [1.631, 3.803, 8.926], [11.696, 8.642, 7.948], [0.204, 12.247, 2.346], [12.299, 1.401, 9.094], [4.751, 13.623, 3.02], [9.681, 7.963, 5.17]]}}, "structure_relaxed_by_dft": {"cubic_cell_side_angstrom": 13.69, "positions_angstrom": {"Ge": [[6.313, 1.828, 3.27], [7.595, 5.48, 10.666], [12.856, 11.576, 0.035], [5.884, 0.029, 8.646], [9.117, 5.592, 4.323], [10.117, 5.372, 1.539], [10.688, 6.351, 12.426], [0.608, 5.251, 12.404], [2.515, 8.119, 3.95], [11.968, 13.453, 10.665], [10.027, 0.052, 0.056], [7.831, 9.063, 4.443], [6.274, 13.0, 5.054]], "Sb": [[9.602, 5.753, 7.905], [8.071, 11.542, 10.076], [13.402, 10.173, 9.036], [0.964, 1.787, 7.925], [0.277, 10.872, 4.422], [2.928, 2.726, 10.985], [5.253, 10.233, 2.39], [11.189, 13.209, 3.116], [12.96, 6.908, 6.502], [2.03, 9.786, 11.905], [5.88, 9.614, 7.563], [6.467, 2.039, 11.752], [11.5, 12.824, 6.831], [1.458, 3.653, 2.046]], "Se": [[12.112, 0.955, 5.055], [4.995, 3.702, 3.868], [7.603, 2.226, 1.31], [1.995, 9.184, 7.548], [5.353, 10.885, 13.575], [8.227, 13.52, 8.368], [4.307, 1.274, 12.817], [8.86, 7.399, 11.301], [8.257, 9.484, 8.526], [2.474, 6.145, 11.134], [11.398, 1.462, 1.315], [4.905, 7.802, 9.188], [10.011, 0.794, 11.522], [7.563, 9.134, 2.102], [6.237, 7.837, 5.652], [9.106, 3.931, 9.696], [1.204, 4.664, 4.531], [11.914, 4.706, 7.378], [0.646, 5.883, 1.005], [3.144, 11.604, 13.405], [5.455, 11.984, 10.208], [7.697, 1.202, 5.115], [3.18, 9.862, 5.427], [8.206, 4.438, 6.116], [7.791, 13.59, 0.818], [6.241, 5.938, 8.741], [0.129, 13.121, 12.159], [8.039, 11.342, 5.248], [10.51, 11.4, 0.223], [10.375, 4.138, 13.242], [0.668, 2.894, 12.453], [12.63, 6.393, 11.096], [3.841, 8.132, 2.02], [0.265, 12.14, 7.371], [3.308, 7.675, 12.697], [1.561, 6.916, 7.87], [11.22, 11.28, 10.066], [6.237, 4.589, 12.356], [3.068, 5.999, 4.91], [13.632, 9.395, 13.445], [5.522, 2.296, 9.245], [0.21, 8.452, 3.483], [10.854, 7.502, 0.814], [11.179, 4.663, 3.533], [4.014, 4.206, 1.798], [11.448, 10.824, 4.928], [4.575, 13.21, 6.707], [2.198, 0.503, 9.79], [7.851, 5.406, 2.321], [1.43, 4.07, 8.828], [11.646, 8.647, 7.99], [13.636, 12.5, 2.167], [12.133, 1.349, 8.894], [5.065, 13.483, 3.05], [9.893, 7.843, 4.694]]}}, "run_times": ["a learned potential's quench at 0.5 K/ps in LAMMPS, 4 melts to a run, 4 runs (400 atoms): 5,099 to 5,782 s each on 4 vCPUs (AMD EPYC, Intel Xeon).", "a learned potential's quench of 6 small cells in LAMMPS (81 atoms): 188 s on 4 vCPUs (AMD EPYC).", "r²SCAN-D3 relaxation, 6 runs (81 to 82 atoms): 154 to 469 s each on 16 vCPUs (AMD EPYC, Intel Xeon).", "r²SCAN-D3 single point, 6 runs (81 to 82 atoms): 14 to 42 s each on 16 vCPUs (Intel Xeon).", "HSE06 single point, 6 runs (81 to 82 atoms): 44 to 81 s each on 16 vCPUs (Intel Xeon)."]}